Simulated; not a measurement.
{"material": "Pnma NiGe(001) on P2₁2₁2₁ KAs(001)", "family": "metals on semiconductors and insulators", "design": {"substrate": "KAs", "film": "NiGe", "fit": 1}, "method": "One abrupt interface between two stoichiometric slabs in vacuum, at 0 K, with the film strained to the substrate. Indices are on the axes of each space group's standard setting. Each crystal was relaxed beforehand in r²SCAN+rVV10 in VASP. The learned potential PET-MAD ranked its faces and endings, and with D3 chose the arrangement, and but for magnetic metals and some other magnets set the film's thinning and inner displacements and each slab's far face, which DFT holds as they are. r²SCAN+rVV10 in our DFT code (PAW, 480 eV, dipole correction) relaxed up to 6 Å on each side of the interface, and the same atoms of each slab alone, for up to three pairs of endings. The values are those of the pair with the highest work of separation less the cost of its two cuts, which is the potential's less what the bare slabs gain in DFT. Band edges are those of the unstrained bulk crystals in HSE06, plus any spin–orbit shift from r²SCAN in VASP, lined up by the atoms' potentials in each slab's middle, and followed to the interface along any field there.", "check_against_measurements": {"summary": "The barriers were compared with published measurements on 249 pairs, whatever face was measured and with a pair's two barriers related by its measured gap, and were 0.45 eV off for electrons and 0.53 for holes (root mean square), with the largest misses on wide gaps. Their differences between two substrates under one metal beat predicting none, though for electrons only narrowly without the gaps of over 5 eV, but those between two metals on one substrate didn't: they were 0.44 eV off against 0.38, though 70% of those measured at 0.2 eV or more had the right sign. The works were compared with those of 62 pairs, mostly from liquid drops on ceramics or glass and then raised by 28% (the median by which the solid metals' calculated surface energies exceed their liquids' measured surface tensions), and were 0.76 J/m² too high on average, most of all on nitrides, SiC and diamond, and their differences were worse than predicting none (1.04 against 0.54 J/m²). The dipole is unchecked. Where two metals' barriers were calculated to differ by 0.65 eV or more, the measured difference was typically a third of that, so a ranking of metals is the calculation's, and may not hold in real contacts. The 25 electron barriers that were calculated at 0.6 eV or less, with 1.5 eV or more for holes, were 0.5 eV too low on average. About a fifth of the library was added after this comparison: most of its magnets, ordered alloys and semimetals, every crystal of over 24 atoms, and those with Pr, Nd or a noble gas. Eleven electron barriers with those metals, seven of them Cr's, were then 0.77 eV off, or 0.43 without Cr on BN, which was 2.2 eV too low. Three more were stopped unfinished.", "properties": {"electron barrier": {"bar": "missed, with an error in a change of substrate of 0.63 eV, against a bar of 0.40 and 1.31 for predicting no change", "least_change_taken_as_resolved": "0.65 eV"}, "hole barrier": {"bar": "missed, with an error in a change of substrate of 0.80 eV, against a bar of 0.40 and 1.71 for predicting no change", "least_change_taken_as_resolved": "0.8 eV"}}, "failed": {"a barrier's change between two metals on one substrate": "an error of 0.44 eV, against a bar of 0.40 and 0.38 for predicting no change", "work of separation": "an error in a change of 1.04 J/m², against a bar of 0.45 and 0.54 for predicting no change"}}, "known_limit": "Against measurements of liquid metals on crystals with a gap, this method's works of separation did worse than predicting no change. They are those of ideal, clean faces, and can be many times the measured ones, above all on diamond, SiC and nitrides.", "warnings": ["Nothing tests how far the two crystals would react in time, or whether this interface could be grown. Other faces, endings or oxygen contents can give very different values."], "caution": "Some of these results are doubtful; see the notes after them.", "substrate": {"formula": "KAs", "space_group": "P2_12_12_1", "lattice_lengths_A": [6.401, 6.633, 11.551], "face": "(001)", "cells_in_the_ending": 1, "outer_planes_before_relaxing": "K, As at 1.2 Å, K at 1.5 Å, As at 2.1 Å", "on_the_relaxed_bare_face": "each element's outermost atom lies at a depth of 0.0 Å for K and 1.0 Å for As", "hse06_gap_eV": 1.35, "r2scan_rvv10_gap_without_spin_orbit_coupling_eV": 1.0, "spin_orbit_coupling_included": true, "bare_ionisation_energy_eV": 2.16, "bare_electron_affinity_eV": 0.81}, "film": {"formula": "NiGe", "space_group": "Pnma", "lattice_lengths_A": [5.315, 3.426, 5.777], "face": "(001)", "cells_in_the_ending": 1, "outer_planes_before_relaxing": "Ge, Ni at 0.6 Å, Ni at 1.3 Å, Ge at 1.9 Å", "on_the_relaxed_bare_face": "each element's outermost atom lies at a depth of 0.0 Å for Ge and 0.7 Å for Ni", "note": "The lattice lengths are the unstrained crystal's, and the bare levels the strained film's.", "bare_work_function_eV": 4.57}, "fit": "7 cells of NiGe(001) on 3 of KAs(001), with [1-10] along [100], in 127.4 Å² and 208 atoms; the film is strained by +1.5% and −1.5% in the plane and +0.1% along its normal", "values": {"electron_barrier_eV": 0.57, "hole_barrier_eV": 0.77, "work_of_separation_J_per_m2": 0.76, "shortest_distance_across_A": 2.52, "interface_dipole_eV": 3.19}, "standard_errors": {}, "definitions": {"electron_barrier_eV": "The substrate's conduction edge less the Fermi level.", "hole_barrier_eV": "The Fermi level less the substrate's valence edge.", "work_of_separation_J_per_m2": "The energy to part the interface into two relaxed slabs, with the film still strained.", "shortest_distance_across_A": "The shortest distance between an atom of the substrate and one of the film.", "interface_dipole_eV": "How far joining raises the film's levels against the substrate's, from where a common vacuum level puts them."}, "search": ["the learned potential PET-MAD, with D3's dispersion, relaxed 32 placings, and has a work of separation of 0.82 J/m² for this one", "KAs ends, before relaxing and in one cell of its face, in K, As at 1.2 Å, K at 1.5 Å, As at 2.1 Å", "NiGe ends, before relaxing and in one cell of its face, in Ge, Ni at 0.6 Å, Ni at 1.3 Å, Ge at 1.9 Å"], "other_endings": [], "bonding": "shortest distance across 2.52 Å (Ge–As, the film's atom first); contacts within 1.17 times their covalent radii and 0.7 Å of both atoms' shortest: Ge–As 3.1 per nm² at 2.52–2.70 Å, Ni–As 0.8 per nm² at 2.53 Å, Ni–K 7.9 per nm² at 2.99–3.55 Å, Ge–K 8.6 per nm² at 3.13–3.66 Å", "structure": {"cell_A": [[6.401, 0.0, 0.0], [0.0, 19.9, 0.0], [0.0, 0.0, 48.0]], "symbols": "K As K As As K As K K As K As As K As K K As K As As K As K K As K As As K As K K As K As As K As K K As K As As K As K K As K As As K As K K As K As As K As K K As K As As K As K K As K As As K As K K As K As As K As K K As K As As K As K Ge Ni Ni Ge Ge Ni Ni Ge Ge Ni Ni Ge Ge Ni Ni Ge Ge Ni Ni Ge Ge Ni Ni Ge Ge Ni Ni Ge Ge Ni Ni Ge Ge Ni Ni Ge Ge Ni Ni Ge Ge Ni Ni Ge Ge Ni Ni Ge Ge Ni Ni Ge Ge Ni Ni Ge Ge Ni Ni Ge Ge Ni Ni Ge Ge Ni Ni Ge Ge Ni Ni Ge Ge Ni Ni Ge Ge Ni Ni Ge Ge Ni Ni Ge Ge Ni Ni Ge Ge Ni Ni Ge Ge Ni Ni Ge Ge Ni Ni Ge Ge Ni Ni Ge Ge Ni Ni Ge Ge Ni Ni Ge", "substrate_atoms": 96, "positions_from_the_learned_potential_A": [[4.2, 2.47, 7.1], [1.05, 2.15, 8.18], [5.98, 5.92, 8.58], [2.66, 0.42, 9.02], [5.84, 2.9, 9.89], [2.61, 4.04, 10.41], [4.29, 1.17, 10.77], [1.11, 0.99, 11.93], [5.31, 4.33, 12.78], [2.11, 4.49, 13.94], [3.82, 0.72, 14.3], [0.59, 6.21, 14.88], [3.79, 3.74, 15.63], [0.62, 2.6, 16.22], [5.31, 5.46, 16.57], [2.11, 5.62, 17.73], [4.29, 2.3, 18.55], [1.09, 2.14, 19.72], [5.78, 5.91, 20.07], [2.61, 0.42, 20.65], [5.81, 2.9, 21.41], [2.58, 4.04, 21.99], [4.29, 1.17, 22.35], [1.09, 1.01, 23.51], [5.08, 4.47, 24.11], [1.8, 4.54, 25.24], [4.16, 0.38, 25.62], [0.24, 6.14, 26.34], [3.46, 3.48, 26.74], [0.3, 2.42, 27.48], [4.9, 5.16, 27.86], [1.66, 5.09, 28.91], [4.2, 9.1, 7.1], [1.05, 8.78, 8.18], [5.98, 12.56, 8.58], [2.66, 7.06, 9.02], [5.84, 9.53, 9.89], [2.61, 10.68, 10.41], [4.29, 7.8, 10.77], [1.11, 7.62, 11.93], [5.31, 10.97, 12.78], [2.11, 11.12, 13.94], [3.82, 7.35, 14.3], [0.59, 12.85, 14.88], [3.79, 10.37, 15.63], [0.62, 9.23, 16.22], [5.31, 12.09, 16.57], [2.11, 12.25, 17.73], [4.29, 8.94, 18.55], [1.09, 8.78, 19.72], [5.78, 12.55, 20.07], [2.61, 7.05, 20.65], [5.81, 9.53, 21.41], [2.58, 10.67, 21.99], [4.29, 7.81, 22.35], [1.09, 7.65, 23.51], [5.28, 10.76, 24.46], [2.12, 11.08, 25.59], [3.44, 7.44, 26.1], [0.52, 12.85, 26.3], [3.65, 10.42, 27.41], [0.21, 9.15, 28.05], [5.27, 12.31, 28.0], [2.27, 12.84, 28.96], [4.2, 15.74, 7.1], [1.05, 15.42, 8.18], [5.98, 19.19, 8.58], [2.66, 13.69, 9.02], [5.84, 16.17, 9.89], [2.61, 17.31, 10.41], [4.29, 14.44, 10.77], [1.11, 14.25, 11.93], [5.31, 17.6, 12.78], [2.11, 17.76, 13.94], [3.82, 13.99, 14.3], [0.59, 19.48, 14.88], [3.79, 17.0, 15.63], [0.62, 15.86, 16.22], [5.31, 18.73, 16.57], [2.11, 18.89, 17.73], [4.29, 15.57, 18.55], [1.09, 15.41, 19.72], [5.78, 19.18, 20.07], [2.61, 13.69, 20.65], [5.81, 16.16, 21.41], [2.58, 17.3, 21.99], [4.29, 14.44, 22.35], [1.09, 14.28, 23.51], [5.62, 17.11, 24.73], [2.51, 17.43, 26.06], [3.68, 14.17, 25.91], [0.96, 19.29, 26.55], [3.93, 17.22, 28.06], [0.56, 15.85, 28.38], [6.0, 19.05, 28.59], [3.25, 0.86, 28.77], [6.36, 6.23, 40.9], [0.33, 8.46, 40.34], [4.51, 7.08, 39.74], [4.06, 4.81, 39.21], [5.93, 7.97, 38.14], [5.47, 5.69, 37.55], [3.2, 4.28, 36.89], [3.67, 6.56, 36.25], [6.37, 6.21, 35.31], [0.44, 8.48, 34.65], [4.6, 7.04, 34.01], [4.11, 4.77, 33.46], [6.01, 7.79, 32.33], [5.62, 5.49, 31.81], [3.37, 4.15, 31.3], [3.78, 6.47, 30.75], [4.53, 9.07, 40.9], [4.9, 11.3, 40.34], [2.68, 9.92, 39.74], [2.23, 7.65, 39.21], [4.1, 10.81, 38.14], [3.64, 8.53, 37.55], [1.37, 7.12, 36.89], [1.84, 9.4, 36.25], [4.53, 9.07, 35.26], [4.96, 11.35, 34.63], [2.73, 9.98, 33.97], [2.35, 7.69, 33.46], [4.08, 10.85, 32.2], [3.82, 8.53, 31.85], [1.58, 7.35, 31.24], [2.09, 9.57, 30.67], [2.7, 11.92, 40.9], [3.07, 14.14, 40.34], [0.85, 12.76, 39.74], [0.4, 10.49, 39.21], [2.27, 13.65, 38.14], [1.81, 11.37, 37.55], [5.94, 9.96, 36.89], [0.01, 12.24, 36.25], [2.69, 11.93, 35.29], [3.13, 14.23, 34.67], [0.82, 12.77, 34.06], [0.42, 10.5, 33.44], [2.19, 13.72, 32.48], [1.66, 11.56, 31.77], [6.18, 9.81, 31.27], [5.97, 12.0, 30.52], [5.44, 17.6, 40.9], [5.82, 19.83, 40.34], [3.59, 18.45, 39.74], [3.15, 16.18, 39.21], [5.02, 19.34, 38.14], [4.55, 17.06, 37.55], [2.29, 15.65, 36.89], [2.76, 17.93, 36.25], [5.41, 17.64, 35.27], [5.91, 0.0, 34.58], [3.62, 18.52, 33.96], [3.14, 16.25, 33.4], [5.06, 19.48, 32.22], [4.47, 17.25, 31.78], [2.35, 15.63, 31.22], [2.72, 17.75, 30.27], [0.87, 14.76, 40.9], [1.24, 16.98, 40.34], [5.42, 15.61, 39.74], [4.98, 13.34, 39.21], [0.45, 16.49, 38.14], [6.38, 14.21, 37.55], [4.11, 12.81, 36.89], [4.58, 15.08, 36.25], [0.82, 14.79, 35.29], [1.28, 17.05, 34.64], [5.43, 15.68, 33.96], [5.0, 13.39, 33.45], [0.33, 16.43, 32.16], [0.0, 14.06, 31.68], [4.03, 13.04, 31.33], [4.58, 15.21, 30.63], [3.61, 0.55, 40.9], [3.99, 2.77, 40.34], [1.76, 1.39, 39.74], [1.32, 19.02, 39.21], [3.19, 2.28, 38.14], [2.72, 19.9, 37.55], [0.46, 18.49, 36.89], [0.93, 0.87, 36.25], [3.62, 0.52, 35.3], [4.07, 2.77, 34.65], [1.78, 1.31, 34.01], [1.25, 18.95, 33.25], [2.91, 2.11, 32.2], [2.75, 19.7, 31.67], [0.48, 18.45, 30.88], [0.72, 0.88, 30.66], [1.78, 3.39, 40.9], [2.16, 5.61, 40.34], [6.34, 4.24, 39.74], [5.89, 1.96, 39.21], [1.36, 5.12, 38.14], [0.89, 2.84, 37.55], [5.03, 1.44, 36.89], [5.5, 3.71, 36.25], [1.79, 3.35, 35.28], [2.26, 5.65, 34.66], [0.01, 4.27, 34.01], [5.96, 2.04, 33.37], [1.5, 5.2, 32.34], [0.75, 3.09, 31.59], [4.97, 1.75, 31.24], [5.34, 3.82, 30.17]], "relaxed_positions_A": [[4.2, 2.47, 7.1], [1.05, 2.15, 8.18], [5.98, 5.92, 8.58], [2.66, 0.42, 9.02], [5.84, 2.9, 9.89], [2.61, 4.04, 10.41], [4.29, 1.17, 10.77], [1.11, 0.99, 11.93], [5.31, 4.33, 12.78], [2.11, 4.49, 13.94], [3.82, 0.72, 14.3], [0.59, 6.21, 14.88], [3.79, 3.74, 15.63], [0.62, 2.6, 16.22], [5.31, 5.46, 16.57], [2.11, 5.62, 17.73], [4.29, 2.3, 18.55], [1.09, 2.14, 19.72], [5.78, 5.91, 20.07], [2.61, 0.42, 20.65], [5.81, 2.9, 21.41], [2.58, 4.04, 21.99], [4.29, 1.17, 22.35], [1.09, 1.01, 23.51], [5.09, 4.52, 24.09], [1.82, 4.54, 25.21], [4.12, 0.32, 25.62], [0.28, 6.13, 26.34], [3.46, 3.47, 26.71], [0.31, 2.49, 27.39], [4.88, 5.18, 27.83], [1.68, 5.1, 28.92], [4.2, 9.1, 7.1], [1.05, 8.78, 8.18], [5.98, 12.56, 8.58], [2.66, 7.06, 9.02], [5.84, 9.53, 9.89], [2.61, 10.68, 10.41], [4.29, 7.8, 10.77], [1.11, 7.62, 11.93], [5.31, 10.97, 12.78], [2.11, 11.12, 13.94], [3.82, 7.35, 14.3], [0.59, 12.85, 14.88], [3.79, 10.37, 15.63], [0.62, 9.23, 16.22], [5.31, 12.09, 16.57], [2.11, 12.25, 17.73], [4.29, 8.94, 18.55], [1.09, 8.78, 19.72], [5.78, 12.55, 20.07], [2.61, 7.05, 20.65], [5.81, 9.53, 21.41], [2.58, 10.67, 21.99], [4.29, 7.81, 22.35], [1.09, 7.65, 23.51], [5.26, 10.8, 24.46], [2.11, 11.1, 25.61], [3.46, 7.44, 26.04], [0.5, 12.88, 26.32], [3.61, 10.41, 27.43], [0.19, 9.11, 28.04], [5.27, 12.26, 28.05], [2.27, 12.93, 28.96], [4.2, 15.74, 7.1], [1.05, 15.42, 8.18], [5.98, 19.19, 8.58], [2.66, 13.69, 9.02], [5.84, 16.17, 9.89], [2.61, 17.31, 10.41], [4.29, 14.44, 10.77], [1.11, 14.25, 11.93], [5.31, 17.6, 12.78], [2.11, 17.76, 13.94], [3.82, 13.99, 14.3], [0.59, 19.48, 14.88], [3.79, 17.0, 15.63], [0.62, 15.86, 16.22], [5.31, 18.73, 16.57], [2.11, 18.89, 17.73], [4.29, 15.57, 18.55], [1.09, 15.41, 19.72], [5.78, 19.18, 20.07], [2.61, 13.69, 20.65], [5.81, 16.16, 21.41], [2.58, 17.3, 21.99], [4.29, 14.44, 22.35], [1.09, 14.28, 23.51], [5.56, 17.12, 24.77], [2.36, 17.41, 25.97], [3.66, 14.17, 25.97], [0.96, 19.36, 26.5], [3.72, 17.11, 28.03], [0.44, 15.99, 28.35], [6.15, 19.27, 28.66], [3.26, 0.81, 28.73], [6.38, 6.22, 40.91], [0.35, 8.45, 40.35], [4.53, 7.07, 39.75], [4.08, 4.8, 39.23], [5.95, 7.96, 38.15], [5.49, 5.68, 37.56], [3.22, 4.27, 36.91], [3.69, 6.55, 36.26], [6.39, 6.21, 35.32], [0.45, 8.49, 34.67], [4.63, 7.03, 34.01], [4.13, 4.74, 33.46], [6.05, 7.77, 32.32], [5.65, 5.45, 31.84], [3.38, 4.11, 31.33], [3.85, 6.45, 30.72], [4.55, 9.07, 40.91], [4.92, 11.29, 40.35], [2.7, 9.91, 39.75], [2.25, 7.64, 39.23], [4.12, 10.8, 38.15], [3.66, 8.52, 37.56], [1.39, 7.11, 36.91], [1.86, 9.39, 36.26], [4.54, 9.06, 35.27], [4.99, 11.36, 34.63], [2.76, 9.98, 33.98], [2.35, 7.67, 33.46], [4.08, 10.84, 32.16], [3.85, 8.52, 31.87], [1.64, 7.33, 31.26], [2.12, 9.55, 30.62], [2.72, 11.91, 40.91], [3.09, 14.13, 40.35], [0.87, 12.76, 39.75], [0.42, 10.49, 39.23], [2.29, 13.64, 38.15], [1.83, 11.36, 37.56], [5.96, 9.96, 36.91], [0.03, 12.23, 36.26], [2.7, 11.92, 35.29], [3.14, 14.23, 34.69], [0.84, 12.77, 34.06], [0.44, 10.49, 33.44], [2.21, 13.71, 32.47], [1.68, 11.53, 31.76], [6.17, 9.82, 31.29], [6.02, 12.01, 30.53], [5.46, 17.6, 40.91], [5.83, 19.82, 40.35], [3.61, 18.44, 39.75], [3.17, 16.17, 39.23], [5.04, 19.33, 38.15], [4.57, 17.05, 37.56], [2.31, 15.64, 36.91], [2.77, 17.92, 36.26], [5.42, 17.65, 35.28], [5.92, 0.01, 34.58], [3.63, 18.51, 33.98], [3.11, 16.24, 33.39], [5.07, 19.49, 32.22], [4.42, 17.27, 31.75], [2.29, 15.64, 31.24], [2.68, 17.74, 30.24], [0.89, 14.75, 40.91], [1.26, 16.98, 40.35], [5.44, 15.6, 39.75], [5.0, 13.33, 39.23], [0.46, 16.49, 38.15], [6.4, 14.21, 37.56], [4.13, 12.8, 36.91], [4.6, 15.08, 36.26], [0.83, 14.8, 35.29], [1.29, 17.07, 34.65], [5.43, 15.69, 33.98], [5.0, 13.4, 33.45], [0.29, 16.45, 32.15], [0.01, 14.07, 31.67], [4.07, 13.03, 31.34], [4.56, 15.23, 30.61], [3.63, 0.54, 40.91], [4.01, 2.76, 40.35], [1.78, 1.39, 39.75], [1.34, 19.01, 39.23], [3.21, 2.27, 38.15], [2.74, 19.89, 37.56], [0.48, 18.49, 36.91], [0.95, 0.86, 36.26], [3.62, 0.52, 35.3], [4.1, 2.77, 34.7], [1.78, 1.3, 34.04], [1.27, 18.95, 33.25], [2.8, 2.06, 32.13], [2.78, 19.66, 31.66], [0.51, 18.48, 30.94], [0.71, 0.92, 30.57], [1.8, 3.38, 40.91], [2.18, 5.61, 40.35], [6.36, 4.23, 39.75], [5.91, 1.96, 39.23], [1.38, 5.12, 38.15], [0.91, 2.84, 37.56], [5.05, 1.43, 36.91], [5.52, 3.71, 36.26], [1.81, 3.34, 35.28], [2.29, 5.64, 34.68], [0.04, 4.27, 34.02], [5.95, 2.04, 33.38], [1.54, 5.19, 32.36], [0.7, 3.11, 31.58], [4.92, 1.79, 31.27], [5.34, 3.85, 30.15]], "largest_force_eV_per_A": 0.05}, "notes_on_the_results": {"warnings": ["The joined cell has rearranged, moving an atom of K in KAs by 2.2 Å, and another search could end elsewhere.", "The crystals have begun to react or mix, and the values include that. These atoms have lost at least half of their shortest bonds to their own crystal, and are bonded to the other: 1 As of KAs (from As to Ge) and 1 As of KAs (from As to Ni)."]}, "run_times": ["structure search with the learned potential PET-MAD and D3 (208 atoms): 373 s on 16 vCPUs (Intel Xeon).", "r²SCAN+rVV10 potentials and edges of a bulk crystal in our DFT code (16 atoms): 16 s on 16 vCPUs (Intel Xeon).", "HSE06 band edges of a bulk crystal in our DFT code (16 atoms): 13 s on 16 vCPUs (AMD EPYC).", "r²SCAN+rVV10 relaxation of a slab in our DFT code (208 atoms): 1,191 s on 60 vCPUs (Intel Xeon).", "r²SCAN+rVV10 single point of a slab in our DFT code (208 atoms): 715 s on 60 vCPUs (Intel Xeon).", "r²SCAN+rVV10 relaxation of a slab in our DFT code, 2 runs (96 to 112 atoms): 352 to 386 s each on 16 vCPUs (AMD EPYC, Intel Xeon).", "r²SCAN+rVV10 single point of a slab in our DFT code, 2 runs (96 to 112 atoms): 169 to 175 s each on 16 vCPUs (AMD EPYC)."]}